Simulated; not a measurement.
{"material": "amorphous Sr₄₇Si₃₇Ta₁₆ oxide", "family": "silicate, aluminate and oxynitride glasses", "design": {"Al": 0, "Mg": 0, "Sr": 47, "La": 0, "Y": 0, "Sc": 0, "Ta": 16, "Ti": 0, "nitrogen": 0}, "nominal_atomic_percent": {"Sr": 18.01, "Si": 14.18, "Ta": 6.13, "O": 61.69}, "method": "One small cell of this glass, which a learned potential quenched from the melt. r²SCAN in the DFT code relaxed the atoms without spin, in a cell whose volume the potential had set, and HSE06 was run on the result. A gap lies between a cell's highest filled and lowest empty levels at Γ, so tail and defect states count. The formation energy is from the elements' crystals and O₂ and N₂ molecules, with no correction. The quench is many orders of magnitude faster than any real melt's, and the glass has no hydrogen or pores, so a deposited film may be denser or lighter. This composition may crystallise or unmix when it is really melted.", "check_against_measurements": "None of these values has been checked against measurements.", "atoms_in_the_cell": {"O": 51, "Si": 11, "Sr": 14, "Ta": 6}, "shows_crystalline_order": false, "formation_energy_ev_per_atom": -3.13, "r2scan_gap_ev": 3.614, "hse06_gap_ev": 4.641, "relaxation": {"converged": true, "steps": 8, "energy_change_ev": -0.251, "largest_force_left_ev_per_angstrom": 0.048}, "structure_from_the_learned_potential": {"cubic_cell_side_angstrom": 10.741, "positions_angstrom": {"O": [[2.402, 10.719, 4.736], [10.102, 5.56, 7.296], [2.782, 8.391, 3.584], [5.433, 4.099, 4.401], [5.981, 10.655, 6.331], [7.259, 5.801, 3.354], [4.06, 2.336, 6.689], [5.857, 5.28, 10.452], [3.218, 3.708, 9.179], [1.899, 7.295, 1.192], [9.186, 4.728, 4.389], [7.701, 3.821, 9.357], [10.092, 4.829, 9.94], [4.85, 10.214, 0.649], [9.472, 2.192, 10.384], [1.075, 0.999, 10.715], [7.65, 8.917, 7.588], [7.441, 2.366, 3.025], [2.122, 4.169, 6.246], [1.456, 6.12, 8.996], [10.135, 8.23, 6.429], [3.607, 1.778, 0.353], [0.424, 9.597, 3.291], [4.702, 1.344, 2.642], [9.361, 1.286, 7.624], [5.175, 8.22, 6.844], [9.653, 7.229, 3.668], [0.877, 2.636, 8.742], [5.62, 4.273, 7.94], [3.899, 6.02, 6.838], [3.98, 7.54, 9.198], [7.879, 6.706, 5.698], [8.907, 10.521, 1.603], [9.782, 10.028, 9.875], [5.484, 10.029, 8.753], [2.568, 8.31, 7.097], [0.405, 2.087, 4.405], [7.289, 8.644, 3.131], [4.29, 6.668, 2.271], [9.231, 8.142, 1.087], [6.511, 1.216, 10.21], [7.383, 6.296, 8.421], [7.692, 2.944, 5.794], [9.859, 7.308, 9.056], [8.602, 4.133, 1.174], [7.224, 9.361, 10.616], [2.604, 10.564, 2.044], [1.539, 3.831, 0.921], [1.937, 5.924, 3.466], [8.828, 10.43, 4.335], [1.096, 10.694, 8.095]], "Si": [[2.724, 7.046, 2.589], [8.546, 6.23, 4.289], [6.024, 10.447, 10.257], [8.817, 9.52, 0.307], [2.039, 9.855, 3.42], [3.861, 7.491, 7.615], [8.974, 3.728, 10.415], [10.644, 5.866, 8.818], [6.16, 9.438, 7.348], [6.589, 5.042, 9.018], [3.922, 0.593, 1.461]], "Sr": [[10.709, 5.785, 1.746], [10.704, 10.63, 5.753], [5.25, 6.58, 4.643], [6.104, 2.999, 1.009], [6.793, 1.938, 7.757], [1.305, 6.633, 5.754], [3.374, 5.785, 10.632], [6.486, 0.22, 3.977], [9.875, 1.891, 2.371], [1.352, 8.587, 9.539], [2.768, 2.623, 4.278], [6.588, 7.149, 1.233], [10.262, 3.307, 6.268], [3.346, 10.682, 6.948]], "Ta": [[8.776, 7.379, 7.365], [3.65, 4.019, 7.349], [7.262, 3.764, 4.214], [9.142, 9.118, 3.065], [1.98, 2.629, 10.358], [10.529, 0.977, 9.049]]}}, "structure_relaxed_by_dft": {"cubic_cell_side_angstrom": 10.741, "positions_angstrom": {"O": [[2.416, 10.718, 4.723], [10.078, 5.604, 7.3], [2.857, 8.407, 3.533], [5.46, 4.113, 4.517], [5.966, 10.645, 6.326], [7.221, 5.81, 3.398], [4.132, 2.336, 6.688], [5.859, 5.271, 10.492], [3.186, 3.668, 9.139], [1.914, 7.271, 1.178], [9.171, 4.736, 4.422], [7.693, 3.846, 9.366], [10.106, 4.834, 9.921], [4.806, 10.167, 0.61], [9.424, 2.198, 10.305], [0.973, 1.056, 0.076], [7.68, 8.975, 7.579], [7.421, 2.421, 3.046], [2.12, 4.115, 6.291], [1.465, 6.127, 8.958], [10.131, 8.243, 6.417], [3.58, 1.737, 0.323], [0.448, 9.559, 3.297], [4.755, 1.309, 2.58], [9.404, 1.259, 7.565], [5.204, 8.193, 6.844], [9.607, 7.238, 3.649], [0.84, 2.604, 8.75], [5.607, 4.324, 7.977], [3.846, 6.022, 6.811], [4.008, 7.489, 9.192], [7.912, 6.713, 5.725], [8.88, 10.519, 1.602], [9.733, 10.037, 9.862], [5.475, 10.0, 8.745], [2.598, 8.332, 7.132], [0.396, 2.117, 4.406], [7.28, 8.693, 3.139], [4.29, 6.624, 2.257], [9.194, 8.134, 1.09], [6.485, 1.183, 10.191], [7.382, 6.334, 8.458], [7.731, 2.914, 5.81], [9.894, 7.343, 9.048], [8.663, 4.118, 1.172], [7.201, 9.347, 10.633], [2.598, 10.588, 2.045], [1.502, 3.83, 0.891], [1.942, 5.958, 3.484], [8.856, 10.485, 4.268], [1.112, 10.696, 8.138]], "Si": [[2.737, 7.041, 2.571], [8.529, 6.23, 4.3], [6.001, 10.42, 10.249], [8.799, 9.513, 0.306], [2.052, 9.839, 3.411], [3.881, 7.47, 7.615], [8.985, 3.739, 10.391], [10.648, 5.888, 8.811], [6.159, 9.427, 7.346], [6.588, 5.075, 9.048], [3.922, 0.57, 1.432]], "Sr": [[10.7, 5.803, 1.734], [10.711, 10.655, 5.731], [5.215, 6.568, 4.67], [6.16, 2.978, 0.98], [6.797, 1.963, 7.768], [1.331, 6.595, 5.823], [3.372, 5.739, 10.602], [6.51, 0.255, 3.987], [9.95, 1.887, 2.306], [1.428, 8.573, 9.552], [2.705, 2.603, 4.302], [6.553, 7.153, 1.248], [10.273, 3.33, 6.28], [3.342, 10.699, 6.942]], "Ta": [[8.801, 7.417, 7.373], [3.671, 3.998, 7.351], [7.268, 3.78, 4.279], [9.106, 9.122, 3.054], [1.936, 2.588, 10.367], [10.505, 0.962, 9.03]]}}, "run_times": ["a learned potential's quench at 7 K/ps in LAMMPS, 4 melts to a run, 4 runs (399 to 403 atoms): 3,798 to 4,725 s each on 4 vCPUs (AMD EPYC).", "a learned potential's quench of 6 small cells in LAMMPS (78 atoms): 138 s on 4 vCPUs (Intel Xeon).", "r²SCAN relaxation, 6 runs (78 to 84 atoms): 33 to 142 s each on 16 vCPUs (AMD EPYC, Intel Xeon).", "r²SCAN single point, 6 runs (78 to 84 atoms): 6 to 18 s each on 16 vCPUs (AMD EPYC, Intel Xeon).", "HSE06 single point, 6 runs (78 to 84 atoms): 13 to 56 s each on 16 vCPUs (AMD EPYC, Intel Xeon)."]}